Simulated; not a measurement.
{"formula": "La3Pd2Ga3", "space_group": "P-62m", "property": "orbital make-up of the electronic states", "method": {"name": "r²SCAN, with Löwdin's projections of the states", "program": "our DFT code", "known_error": "In our tests on 61 crystals, our DFT code and VASP agreed within 0.05 eV on a centre and 1 point on a share nine times in ten, but another choice of orbitals often changes a share by 10 to 60% of itself, and typically moves a centre by 0.1 eV, or by 0.3 for an early metal's d and 0.7 for a metal's p."}, "notes": ["Our DFT code projects the states on free atoms' orbitals, made orthogonal by Löwdin's method, and our own script averages over energy, so counts and shares are approximate.", "A shell's centre is the mean energy of the middle 80% of its filled states, over all its element's atoms, and its marks are the means around their 10% and 90% points. Its count includes its share of the bonds, so a formally empty shell has one too.", "Energies are from the Fermi level, and states are counted down to −12 eV, or −17 for La 5d, Ga 4s and Ga 4p. A shell may have gaps between its marks, so its centre is a mean and needn't be a level. Weight in a distant band can pull a mark far out, and the centre too.", "Densities of states are of both spins, and are converged to about 5%, except beside narrow peaks and in dips. Those at the Fermi level are averaged over about 0.1 eV, so beside a steep edge they take in its tail.", "The rest of the states lies in shells that aren't named, such as most elements' outer s, or in no orbital, as between the atoms. Most metals' empty p shells aren't projected on, so their neighbours' counts and shares take in part of that weight.", "The d shell of La is wide enough to take in part of the neighbours' states, so its weight in the filled states and at the Fermi level can be too high.", "The f shell of La is empty in the free atom, so its count is mixed in from other states, and its weight in the filled states and at the Fermi level depends much on the projection."], "values": {"filled_shells": {"La 5d": {"electrons_per_atom": 2.1, "centre_eV": -2.19, "lower_mark_eV": -5.6, "upper_mark_eV": -0.2}, "La 4f": {"electrons_per_atom": 0.2, "centre_eV": -1.68, "lower_mark_eV": -4.1, "upper_mark_eV": -0.1}, "Pd 4d": {"electrons_per_atom": 9.2, "centre_eV": -3.42, "lower_mark_eV": -4.0, "upper_mark_eV": -2.6}, "Ga 4s": {"electrons_per_atom": 1.2, "centre_eV": -5.83, "lower_mark_eV": -7.5, "upper_mark_eV": -2.2}, "Ga 4p": {"electrons_per_atom": 2.0, "centre_eV": -1.85, "lower_mark_eV": -5.3, "upper_mark_eV": -0.2}}, "states_at_the_fermi_level_per_eV_per_atom": 0.74, "mean_states_per_eV_per_atom_in_ranges_from_the_fermi_level": {"−1.5 to 0 eV": 0.61, "−0.3 to 0 eV": 0.84, "0 to 0.3 eV": 0.6, "0 to 1.5 eV": 0.7}, "shares_at_the_fermi_level_percent": {"La 5d": 42, "Ga 4p": 34, "La 4f": 6, "Pd 4d": 6, "Ga 4s": 2, "the rest": 9}, "states_at_the_fermi_level_per_eV_per_atom_of_its_element": {"La 5d": 0.82, "La 4f": 0.13, "Pd 4d": 0.18, "Ga 4s": 0.047, "Ga 4p": 0.68}}, "structure": {"cell": {"a": 7.368, "c": 4.068}, "sites": [["La", "3f", 0.397, 0, 0], ["Pd", "2d", "1/3", "2/3", 0.5], ["Ga", "3g", 0.7736, 0, 0.5]], "relaxed_in": "r²SCAN", "starting_structure": "a guess, made by putting other elements into a known structure and scaling its cell"}, "ground_state": {"method": "r²SCAN", "program": "our DFT code", "energy_above_hull_meV_per_atom": 130, "magnetic_order": "none"}, "notes_on_the_results": {"notes": ["Within 1.5 eV of the Fermi level the density of states, per eV and atom and averaged over about 0.1 eV, is highest (1.18) at +0.95 eV. Within 1.5 eV of the Fermi level it is lowest (0.23) at −1.35 eV."]}, "run_times": {"this_property": ["Our DFT code, r²SCAN single point with density of states (8 atoms, 324 k-points, 1,936-point k-mesh for the density of states): 40 s on 16 vCPUs (Intel Xeon)."]}}